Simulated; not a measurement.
{"film": "amorphous In–Ga–Zn oxide (In:Ga:Zn = 3:2:1)", "defect": "one F in place of an O", "series": "F atoms in place of O in amorphous In–Ga–Zn oxide (In:Ga:Zn = 3:2:1), from site to site", "method": "Plane-wave PAW DFT in our DFT code, at the one k-point (¼, ¼, ¼) and at the film's own fixed lattice. r²SCAN found the structures, with the middle of a smooth cutoff at 330 eV in the searches and then at 540 eV. HSE06, DD-PBE0 and HISS are single points at those structures, at 510 eV. DD-PBE0 has 1/ε∞ = 0.267 of exact exchange, by the film's calculated ε∞, and HISS is a double range-separated hybrid. An even number of electrons was relaxed without spin, and then tested for a lower magnetic state in r²SCAN, but not in the hybrids. \"HSE06, relaxed\" is no single point, but has each structure converged again in HSE06. At each charge DFT relaxed starting structures about the site. Where a first round of those gave a form of the wanted sort, with an even number of electrons, a learned potential proposed more. The lowest form of that sort was taken, which needn't be the lowest in the cell. Where hops were searched, it then settled, step by step, into any lower minimum that it reaches with its charge kept, either over less than 0.2 eV or, if that minimum is no hop away, by a way no higher than its lowest hop. The film wasn't annealed about it. At +1 it's the ion F⁻ at the chosen O's site, or within 2.5 Å of it. At −1, r²SCAN searched for a form that traps two further electrons on metals, of which one lies within 4.2 Å of that site or of the ion. Where there is none, or the level (+1/−1) lies over the conduction edge, it's a shallow donor as far as this search shows, and any such trap is at most metastable. Its starts had the ion at or beside its site, so that form and level are for an ion that has had no time to diffuse away. Parting into a neutral vacancy and a distant ion is often lower, and is estimated apart, where both were calculated. That adds the vacancy's formation energy to that of the added ion that is its cell's lowest in r²SCAN, with no interaction or barrier. Charge 0 wasn't searched, since all three traps of one electron that we tested gave it to the band in a larger cell. A hop moves the defect by over 1.5 Å, or changes which anions are bonded to each other. It keeps its charge all the way, and in r²SCAN has a barrier back of at least 0.15 eV. Ways on which the charge leaves for a band weren't aimed at, and don't count. A move of under 2.5 Å counts only if the ion both loses a metal and gains one. Changing places with an O was hardly searched. A hop may only cross the void that it's in, and leaving that can take several times as much, so the lowest doesn't show how mobile it is. Its hops were aimed at places between the film's atoms. Most leave its own site vacant, though an O may move in. Those by way of a second vacancy, which may be far lower, weren't searched. A hop's barrier is r²SCAN's highest saddle over the start, with no zero-point energy or correction for images. Where it has several, those within 0.1 eV of that one were tested too, and some lower ones, as where its prefactor is large. Its rate adds the waiting time over any of them that lengthens the wait by a quarter or more in some method. An untested one may still be the slowest. A rate is along that one way, and counts no time in any minimum but the start. A hop's end may fall further. A single hop may be undone, so these aren't the activation energies of diffusion. Climbing-image nudged elastic bands (NEBs) ran towards the likeliest neighbouring minima. A saddle was sought at each hump, and any that converged was relaxed down both sides, until saddles, or NEBs with no hump, joined the two ends, or a few rounds had run. The lowest hops found are given, with each sort of end in turn. Rates are from harmonic transition-state theory with quantum modes and no thermal expansion, times Skodje and Truhlar's tunnelling factor for a parabolic barrier. A prefactor is one saddle's rate divided by exp(−barrier/kT), so it includes the zero-point energy, which the barrier leaves out. Every method's rate has r²SCAN's prefactor, in which any other mode within 15 cm⁻¹ of zero counts as 15. The modes are the whole cell's, at the lower cutoff. Structures and charges are r²SCAN's. A way that was still unjoined after a few rounds of NEBs was dropped, unless those put it under every joined hop, in which case more were run. In, Ga and Zn count as bonded to O, F or N within 2.65, 2.35 and 2.5 Å, and to Cl within 0.35 more. Two anions are bonded within 2.1 Å, or 2.3 with Cl. A metal's count of O leaves out an added O₂. Its bond to O is broken or made if it passes that length by 0.15 Å on both sides.", "film's_making": "The film is modelled by 8 cubic, periodic and stoichiometric cells of 174 atoms, with no surface and no hydrogen of their own. A learned potential cooled each from a melt, at 10 K/ps from 1,900 to 700 K, at no pressure. r²SCAN relaxed the cells to zero pressure, though a cube keeps a shear stress of about 1 GPa, and aged them: it put a vacancy (neutral, and +2) or a proton at each O, or a hydride beside each metal atom, relaxed, undid that and relaxed again, and kept any form that was over 0.04 eV lower with no O–O or metal–metal bond. A wider search can still find lower ones. A sputtered or ALD film isn't made so, and its structure may differ.", "known_errors": "At 14 sites of seven such defects in two compositions, r²SCAN's search was repeated with about twice the starts and paths. Two, of F and Cl in an O's place, found lower starts and hadn't ended. Of the others' 14 lowest barriers, eight stayed within 0.05 eV, and six fell, by 3 to 23%, so a lower hop is often missed. Converged again in cells four times as large, in r²SCAN at the lower cutoff, 13 barriers moved by 0.06 eV (root mean square; 4% of their mean), and one of them by about 20%. Another, which moves 26 atoms, didn't converge there. At the same structures, 94 r²SCAN barriers, none of them O₂'s, differed in VASP by 0.05 eV (root mean square; 4% of their mean), and the oxide ion's by 9%. Against the RPA at the same structures, 131 barriers of F, Cl, N₂ and the oxide ion differed by 8% in r²SCAN, 4% in HSE06, 5% in DD-PBE0 and 14% in HISS (root mean squares, over their mean of 1.3 eV). These defects' prefactors weren't tested, and nor was the harmonic approximation.", "lab_check": "We know of no measured barrier or rate that is surely this defect's, so these values are unchecked.", "cell": {"atoms": "In36 Ga24 Zn12 O102", "side_Å": 13.07, "film's_density_g/cm³": 6.15}, "site": "cell 1, site 159 (In2Ga2), an O that was chosen at random, apart from its cell's others", "charges": [{"charge": "+1", "start": {"it_is": "a fluoride ion", "its_anions": [{"atom": "F", "its_metals_(and_how_many_O_each_has)": "In at 2.18 Å (5 O), In at 2.20 Å (5 O), Ga at 2.24 Å (4 O)", "Bader_charge_e": -0.8}]}, "search": "18 relaxations at neighbouring places, 13 NEBs and 19 saddles, some of which may be the same", "hops": [{"hop": "F moves to another place", "its_move_Å": 1.76, "its_metals": {"kept": "In", "lost": "InGa", "gained": "InZn"}, "from_its_site_at_the_start_and_the_end_Å": [0.3, 2.0], "an_O_ends_within_1_Å_of_where_it_was": false, "saddles_on_the_way": 1, "film's_change": {"furthest_move": "O by 1.91 Å", "move_over_0.5_Å": "1 O and 1 F", "bonds_broken": "2 In–O", "bonds_made": "1 Ga–O"}, "saddle": {"its_unstable_mode_moves_most": "O", "its_anions": [{"atom": "F", "its_metals_(and_how_many_O_each_has)": "In at 2.14 Å (5 O), In at 2.32 Å (5 O), Zn at 2.36 Å (4 O)", "Bader_charge_e": -0.81}], "moving_O's_metals": "In at 2.00 Å (4 O), In at 2.03 Å (5 O)", "atoms_within_3.5_Å_of_the_moving_O_xyz": "O 0.00 0.00 0.00; In -0.07 -1.98 -0.25; In -1.22 1.06 1.23; Ga 1.83 0.40 1.84; O 2.62 -0.17 0.26; O 0.68 1.81 2.11; F -1.25 -0.61 2.56; O -0.98 2.90 0.15; O 1.48 2.61 -0.98; O 1.15 -2.18 -1.99; Ga 2.74 1.24 -0.99; In -0.39 2.60 -1.81; O -3.19 0.56 0.54", "imaginary_wavenumber_cm⁻¹": 124}, "end": {"it_is": "a fluoride ion", "its_anions": [{"atom": "F", "its_metals_(and_how_many_O_each_has)": "In at 2.16 Å (5 O), Zn at 2.22 Å (4 O), In at 2.27 Å (5 O)", "Bader_charge_e": -0.8}]}, "end_over_the_start_eV": {"r²SCAN": 0.57, "HSE06": 0.31, "DD-PBE0": 0.28, "HISS": 0.02, "HSE06, relaxed": 0.33}, "barrier_eV": {"r²SCAN": 0.79, "HSE06": 0.59, "DD-PBE0": 0.57, "HISS": 0.38, "HSE06, relaxed": 0.6}, "barrier's_range_across_methods": {"eV": 0.41, "percent_of_their_mean": 70}, "zero-point_change_eV": 0.05, "rates": {"100 °C": {"prefactor_THz": 1.8, "log10_of_the_rate_per_second": {"r²SCAN": 1.6, "HSE06": 4.3, "DD-PBE0": 4.6, "HISS": 7.1, "HSE06, relaxed": 4.1}, "range_in_decades": 5.6}, "250 °C": {"prefactor_THz": 2.4, "log10_of_the_rate_per_second": {"r²SCAN": 4.8, "HSE06": 6.7, "DD-PBE0": 6.9, "HISS": 8.7, "HSE06, relaxed": 6.6}, "range_in_decades": 4.0}, "400 °C": {"prefactor_THz": 2.7, "log10_of_the_rate_per_second": {"r²SCAN": 6.5, "HSE06": 8.0, "DD-PBE0": 8.2, "HISS": 9.6, "HSE06, relaxed": 7.9}, "range_in_decades": 3.1}}}], "barriers_of_the_other_hops_that_were_found,_in_r²SCAN_at_the_lower_cutoff_eV": [2.7, 2.72, 3.36], "notes": ["r²SCAN's search also met a minimum 0.62 eV under the start, with the defect 2.9 Å away and 2 of the atoms moved by over 0.5 Å."]}], "note_on_the_runs": "A run of rough relaxations has up to four, with the time of all and the steps of the longest.", "run_times": ["rough r²SCAN relaxations of a search, in our DFT code, 5 runs (174 atoms): 532 to 974 s each on 4 vCPUs (AMD EPYC).", "rough r²SCAN bands, with their saddles and descents, in our DFT code, 13 runs (174 atoms): 297 to 4,123 s each on 4 vCPUs (AMD EPYC, AMD EPYC 9755, Intel Xeon).", "r²SCAN saddle search and single point, in our DFT code (174 atoms): 330 s on 8 vCPUs (AMD EPYC 9755).", "single points in HSE06, DD-PBE0, HISS, with the search for lower states, in our DFT code, 2 runs (174 atoms): 42 to 45 s each on one H100.", "HSE06 saddle search and single point, in our DFT code (174 atoms): 37 s on one H100.", "r²SCAN relaxation and single point, in our DFT code (174 atoms): 250 s on 8 vCPUs (AMD EPYC 9755).", "HSE06 relaxation and single point, in our DFT code (174 atoms): 27 s on one H100.", "the whole cell's rough r²SCAN force constants, by finite differences, in our DFT code, 2 runs (174 atoms): 217 to 228 s each on one H100."]}